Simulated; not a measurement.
{"formula": "ZrPt7Si2", "space_group": "I4/mmm", "property": "plasma frequency and Fermi velocity", "method": {"name": "r²SCAN", "program": "The DFT code and BoltzTraP2 26.3.1", "known_error": "In our tests on 28 metals, its plasma frequencies missed the measured ones by 13% in the median and were mostly too high, most of all in the magnets Fe and FeSn, at 1.7 and 2.6 times the measured."}, "notes": ["BoltzTraP2 interpolated the bands from 157 irreducible k-points. The sums over the Fermi surface are at 300 K, without spin–orbit coupling. The plasma frequency is Drude's, unscreened. All electrons are taken to have one mean free path λ, which isn't calculated. Correlations that make electrons heavier are left out."], "structure": {"cell": {"a": 3.991, "c": 19.793}, "sites": [["Zr", "2a", 0, 0, 0], ["Pt", "2b", 0, 0, 0.5], ["Pt", "4d", 0, 0.5, 0.25], ["Pt", "8g", 0, 0.5, 0.1038], ["Si", "4e", 0, 0, 0.3239]], "relaxed_in": "r²SCAN", "starting_structure": "a guess, made by putting other elements into another crystal's structure, and relaxing or resizing it with learned potentials"}, "values": {"plasma_frequency_eV": 4.5, "rms_fermi_velocity_1e5_m_per_s": 7.59, "resistivity_times_mean_free_path_1e-16_ohm_m2": 19.8, "lowest_plasma_frequency_eV": 3.91, "highest_plasma_frequency_eV": 4.76, "resistivity_times_mean_free_path_along_best_axis_1e-16_ohm_m2": 18.2, "resistivity_times_mean_free_path_along_worst_axis_1e-16_ohm_m2": 23.8}, "ground_state": {"method": "r²SCAN", "program": "dft", "energy_above_hull_meV_per_atom": 3, "magnetic_order": "none"}, "notes_on_the_results": {"notes": ["The plasma frequency is 4.76 eV in the ab plane and 3.91 along c, with a root mean square of 4.50. On their own k-mesh, these sums have 0.21 states per eV and atom at the Fermi level.", "The resistivity times λ is 18.2 × 10⁻¹⁶ Ω m² in the ab plane and 23.8 along c, with a harmonic mean of 19.8."]}, "run_times": {"this_property": ["r²SCAN single point with band energies (10 atoms, 288 k-points, bands at 60 k-points): 15 s on 4 vCPUs (AMD EPYC).", "r²SCAN single point with band energies, 2 runs (10 atoms, 288 k-points): 10 s (bands at 157 k-points) and 19 s (bands at 320 k-points) on 16 vCPUs (AMD EPYC).", "BoltzTraP2, band interpolation and Boltzmann transport, 2 runs (10 atoms, 7 bands): 10 s (157 irreducible k-points) and 11 s (60 irreducible k-points) on 4 vCPUs (Intel Xeon).", "Together these used 10 vCPU-minutes."]}}